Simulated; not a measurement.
{"formula": "SrSn3I8", "space_group": "R-3m", "property": "Bader charges", "method": {"name": "r²SCAN+rVV10, with Bader's analysis of the density", "program": "our DFT code", "known_error": "In our tests on over 100 crystals, our DFT code's and VASP's mean charges of an element differed by 0.01 e in the median, and by about 0.3 e at most, in perchlorates, where our DFT code's match a calculation with all the electrons."}, "notes": ["Sites are numbered by element in the order of the structure's list, and are given only where an element's atoms differ by 0.05 e or more.", "A Bader charge is not an oxidation state: in a salt it's usually smaller, and in an alloy it also counts how the atoms share the space.", "Our own script averages the atoms' charges, and gives any maximum of the density on a bond between two like atoms of a non-metal or metalloid to those atoms.", "The values leave out spin–orbit coupling.", "The remaining notes are on the crystal's structure and ground state.", "The gap of a halide in r²SCAN+rVV10 is typically 25 to 35% too narrow, by our tests.", "With spin–orbit coupling a gap in r²SCAN+rVV10 is usually too narrow, so it needn't be nearer the real one than the gap without."], "values": {"mean_charges_e": {"Sr": 1.52, "Sn": 0.97, "I": -0.55}, "charges_of_unlike_sites_e": {"I1": -0.49, "I2": -0.58}, "mean_basin_volumes_Å3": {"Sr": 20.1, "Sn": 25.3, "I": 50.5}}, "structure": {"cell": {"a": 9.108, "c": 21.103}, "sites": [["Sr", "3a", 0, 0, 0], ["Sn", "9e", 0.5, 0, 0], ["I", "6c", 0, 0, 0.2466], ["I", "18h", 0.1631, 0.8369, 0.5795]], "relaxed_in": "r²SCAN+rVV10", "starting_structure": "a guess, made by putting other elements into another crystal's structure, and relaxing or resizing it with learned potentials"}, "ground_state": {"method": "r²SCAN+rVV10", "program": "our DFT code", "energy_above_hull_meV_per_atom": 7, "magnetic_order": "none"}, "run_times": {"this_property": ["Our DFT code, r²SCAN+rVV10 single point with Bader charges (12 atoms, 80 k-points): 48 s on 4 vCPUs (Intel Xeon)."]}}